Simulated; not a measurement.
{"material": "F-43m AlAs(100) on I4₁/amd In₂S₃(001)", "family": "junctions of semiconductors and insulators", "design": {"substrate": "In2S3", "film": "AlAs", "fit": 1}, "method": "One abrupt interface between two stoichiometric slabs in vacuum, at 0 K, with the film strained to the substrate. Indices are on the axes of each space group's standard setting. Each crystal was relaxed beforehand in r²SCAN+rVV10 in VASP. The learned potential PET-MAD ranked its faces and endings, and with D3 chose the arrangement, and but for magnetic metals and some other magnets set the film's thinning and inner displacements and each slab's far face, which DFT holds as they are. r²SCAN+rVV10 in our DFT code (PAW, 480 eV, dipole correction) relaxed up to 6 Å on each side of the interface, and the same atoms of each slab alone, for up to three pairs of endings. The values are those of the pair with the highest work of separation less the cost of its two cuts, which is the potential's less what the bare slabs gain in DFT. Band edges are those of the unstrained bulk crystals in HSE06, plus any spin–orbit shift from r²SCAN in VASP, lined up by the atoms' potentials in each slab's middle, and followed to the interface along any field there.", "check_against_measurements": {"summary": "The valence offsets were compared with published measurements on 103 pairs, whatever face was measured, and the conduction offsets on 40, many of them derived from measured gaps. They were 0.91 and 0.93 eV off (root mean square). Half of the valence offsets were within 0.38 eV, but 19 missed by over 1 eV, and the worst by 3.9 eV. Sorted afterwards, those with a face that is said to be made neutral by a partly filled plane, or with a warning of a field, did no better than predicting no change, and those with a gap of over 6 eV were about 1.2 eV off. The work and the dipole are unchecked. About a fifth of the library was added after this comparison: most of its magnets, ordered alloys and semimetals, every crystal of over 24 atoms, and those with Pr, Nd or a noble gas.", "properties": {"valence offset": {"bar": "missed, with a mean error in a change of 0.92 eV, against a bar of 0.35 and 1.76 for predicting no change", "least_change_taken_as_resolved": "0.95 eV"}, "conduction offset": {"bar": "missed, with a mean error in a change of 0.70 eV, against a bar of 0.35 and 1.42 for predicting no change", "least_change_taken_as_resolved": "0.95 eV"}}}, "known_limit": "Our DFT code often warns that a k-mesh, which is shifted off Γ, lacks the crystal's symmetry. For 107 bulk crystals with that warning, the HSE06 gaps were within 0.1 eV of VASP's. Its effect on the slabs is untested.", "warnings": ["Only those faces of In₂S₃ that have small cells were tried, so it may have one of lower energy.", "Nothing tests how far the two crystals would react in time, or whether this interface could be grown. Other faces, endings or oxygen contents can give very different values."], "caution": "Some of these results are doubtful; see the notes after them.", "substrate": {"formula": "In2S3", "space_group": "I4_1/amd", "lattice_lengths_A": [7.643, 7.643, 32.488], "face": "(001)", "cells_in_the_ending": 1, "outer_planes_before_relaxing": "In₂S₄, In at 1.3 Å, In₂S₄ at 2.8 Å", "on_the_relaxed_bare_face": "each element's outermost atom lies at a depth of 0.0 Å for S and 0.6 Å for In", "hse06_gap_eV": 1.93, "r2scan_rvv10_gap_without_spin_orbit_coupling_eV": 1.45, "spin_orbit_coupling_included": true, "bare_ionisation_energy_eV": 6.75, "bare_electron_affinity_eV": 4.82}, "film": {"formula": "AlAs", "space_group": "F-43m", "lattice_lengths_A": [5.667, 5.667, 5.667], "face": "(100)", "cells_in_the_ending": 2, "outer_planes_before_relaxing": "Al, As₂ at 1.4 Å, Al₂ at 2.8 Å", "on_the_relaxed_bare_face": "each element's outermost atom lies at a depth of 0.0 Å for Al and 0.0 Å for As", "note": "The lattice lengths are the unstrained crystal's, and the bare levels the strained film's.", "hse06_gap_eV": 1.98, "r2scan_rvv10_gap_without_spin_orbit_coupling_eV": 1.76, "spin_orbit_coupling_included": true, "bare_ionisation_energy_eV": 5.28, "bare_electron_affinity_eV": 3.3}, "fit": "4 cells of AlAs(100) on 1 of In₂S₃(001), with [01-1] along [010], in 58.4 Å² and 116 atoms; the film is strained by −4.6% and −4.6% in the plane and +4.3% along its normal", "values": {"valence_offset_eV": 0.49, "conduction_offset_eV": 0.54, "work_of_separation_J_per_m2": 1.77, "shortest_distance_across_A": 2.22, "interface_dipole_eV": -0.97, "alignment": "staggered (type II), with the lower conduction edge in In₂S₃ and the higher valence edge in AlAs"}, "standard_errors": {}, "definitions": {"valence_offset_eV": "The film's valence edge less the substrate's.", "conduction_offset_eV": "The film's conduction edge less the substrate's.", "work_of_separation_J_per_m2": "The energy to part the interface into two relaxed slabs, with the film still strained.", "shortest_distance_across_A": "The shortest distance between an atom of the substrate and one of the film.", "interface_dipole_eV": "How far joining raises the film's levels against the substrate's, from where a common vacuum level puts them."}, "search": ["the learned potential PET-MAD, with D3's dispersion, relaxed 32 placings of 2 pairs of endings, and has a work of separation of 1.75 J/m² for this one", "In₂S₃ ends, before relaxing and in one cell of its face, in In₂S₄, In at 1.3 Å, In₂S₄ at 2.8 Å", "AlAs(100) is made neutral by a partly filled outer plane, and ends, before relaxing and in 2 cells of its face, in Al, As₂ at 1.4 Å, Al₂ at 2.8 Å"], "other_endings": [], "bonding": "shortest distance across 2.22 Å (Al–S, the film's atom first); contacts within 1.17 times their covalent radii and 0.7 Å of both atoms' shortest: Al–S 6.8 per nm² at 2.22–2.28 Å, As–In 6.8 per nm² at 2.55–2.56 Å", "structure": {"cell_A": [[7.643, 0.0, 0.0], [0.0, 7.643, 0.0], [0.0, 0.0, 56.0]], "symbols": "S S In In S S In S S In In S S In S S In In S S S S In In S S In S S In In S S In S S In In S S S S In In S S In S S In In S S In S S In In S S Al As As Al Al As As Al Al As As Al Al As As Al Al As As Al Al As As Al Al As As Al Al As As Al Al As As Al Al As As Al Al As As Al Al As As Al Al As As Al Al As As Al", "substrate_atoms": 60, "positions_from_the_learned_potential_A": [[2.12, 3.82, 6.66], [5.52, 3.82, 6.66], [3.82, 5.73, 7.22], [3.82, 1.91, 7.22], [5.58, 7.64, 7.09], [2.06, 7.64, 7.09], [7.64, 3.82, 7.99], [3.82, 5.84, 9.74], [3.82, 1.8, 9.74], [5.81, 0.0, 9.63], [1.83, 7.64, 9.63], [0.0, 1.9, 9.64], [7.64, 5.74, 9.64], [3.82, 3.82, 11.12], [5.8, 0.0, 12.19], [1.84, 0.0, 12.19], [0.0, 1.76, 12.32], [0.0, 5.88, 12.32], [1.74, 3.82, 12.47], [5.9, 3.82, 12.47], [7.64, 2.08, 14.95], [7.64, 5.56, 14.95], [2.06, 3.82, 15.09], [5.58, 3.82, 15.09], [3.82, 5.66, 15.22], [3.82, 1.98, 15.22], [0.0, 0.0, 16.29], [1.96, 3.82, 17.74], [5.68, 3.82, 17.74], [3.82, 5.73, 17.77], [3.82, 1.91, 17.77], [5.68, 7.64, 17.8], [1.96, 7.64, 17.8], [0.0, 3.82, 19.25], [3.82, 5.8, 20.31], [3.82, 1.84, 20.31], [5.58, 0.0, 20.45], [2.06, 0.0, 20.45], [0.0, 1.74, 20.59], [0.0, 5.9, 20.59], [5.9, 7.64, 23.07], [1.74, 7.64, 23.07], [7.64, 2.06, 23.21], [7.64, 5.58, 23.21], [1.84, 3.82, 23.34], [5.8, 3.82, 23.34], [3.82, 7.64, 24.49], [7.62, 2.07, 25.89], [0.02, 5.58, 25.89], [2.07, 3.78, 25.83], [5.58, 3.86, 25.84], [3.79, 5.7, 26.09], [3.85, 1.94, 26.09], [7.64, 0.0, 27.17], [1.89, 3.69, 28.57], [5.75, 3.96, 28.57], [1.93, 5.67, 30.02], [5.72, 1.98, 30.02], [5.59, 7.55, 28.59], [2.05, 0.09, 28.58], [7.64, 3.82, 49.25], [7.64, 6.1, 49.34], [3.82, 5.36, 49.34], [1.91, 5.73, 47.81], [5.73, 5.73, 47.8], [5.75, 3.82, 46.29], [5.72, 7.64, 46.29], [0.0, 3.82, 44.82], [0.0, 7.64, 44.82], [0.0, 5.73, 43.34], [3.82, 5.73, 43.34], [5.73, 1.91, 41.86], [5.73, 5.73, 41.86], [5.73, 3.82, 40.39], [5.73, 7.64, 40.39], [0.0, 3.82, 38.91], [0.0, 7.64, 38.91], [0.0, 5.73, 37.43], [3.82, 5.73, 37.43], [5.73, 1.91, 35.97], [5.73, 5.73, 35.95], [5.74, 3.8, 34.48], [5.74, 0.01, 34.48], [3.82, 7.64, 33.01], [3.83, 3.82, 33.01], [7.54, 5.73, 31.56], [3.96, 5.73, 31.56], [5.75, 5.72, 29.93], [3.82, 7.64, 49.25], [3.82, 2.28, 49.34], [0.0, 1.54, 49.34], [5.73, 1.91, 47.81], [1.91, 1.91, 47.8], [1.93, 7.64, 46.29], [1.9, 3.82, 46.29], [3.82, 7.64, 44.82], [3.82, 3.82, 44.82], [3.82, 1.91, 43.34], [0.0, 1.91, 43.34], [1.91, 5.73, 41.86], [1.91, 1.91, 41.86], [1.91, 7.64, 40.39], [1.91, 3.82, 40.39], [3.82, 7.64, 38.91], [3.82, 3.82, 38.91], [3.82, 1.91, 37.43], [0.0, 1.91, 37.43], [1.91, 5.73, 35.97], [1.91, 1.91, 35.95], [1.91, 7.63, 34.48], [1.91, 3.84, 34.48], [0.0, 3.82, 33.01], [0.0, 7.64, 33.01], [3.69, 1.91, 31.56], [0.12, 1.91, 31.55], [1.9, 1.93, 29.93]], "relaxed_positions_A": [[2.12, 3.82, 6.66], [5.52, 3.82, 6.66], [3.82, 5.73, 7.22], [3.82, 1.91, 7.22], [5.58, 7.64, 7.09], [2.06, 7.64, 7.09], [7.64, 3.82, 7.99], [3.82, 5.84, 9.74], [3.82, 1.8, 9.74], [5.81, 0.0, 9.63], [1.83, 7.64, 9.63], [0.0, 1.9, 9.64], [7.64, 5.74, 9.64], [3.82, 3.82, 11.12], [5.8, 0.0, 12.19], [1.84, 0.0, 12.19], [0.0, 1.76, 12.32], [0.0, 5.88, 12.32], [1.74, 3.82, 12.47], [5.9, 3.82, 12.47], [7.64, 2.08, 14.95], [7.64, 5.56, 14.95], [2.06, 3.82, 15.09], [5.58, 3.82, 15.09], [3.82, 5.66, 15.22], [3.82, 1.98, 15.22], [0.0, 0.0, 16.29], [1.96, 3.82, 17.74], [5.68, 3.82, 17.74], [3.82, 5.73, 17.77], [3.82, 1.91, 17.77], [5.68, 7.64, 17.8], [1.96, 7.64, 17.8], [0.0, 3.82, 19.25], [3.82, 5.8, 20.31], [3.82, 1.84, 20.31], [5.58, 0.0, 20.45], [2.06, 0.0, 20.45], [0.0, 1.74, 20.59], [0.0, 5.9, 20.59], [5.9, 7.64, 23.07], [1.74, 7.64, 23.07], [7.64, 2.06, 23.21], [7.64, 5.58, 23.21], [1.84, 3.82, 23.34], [5.8, 3.82, 23.34], [3.82, 7.64, 24.5], [7.62, 2.07, 25.89], [0.02, 5.58, 25.89], [2.06, 3.78, 25.84], [5.59, 3.86, 25.84], [3.79, 5.7, 26.09], [3.85, 1.95, 26.09], [7.64, 0.0, 27.19], [1.88, 3.68, 28.57], [5.76, 3.96, 28.57], [1.93, 5.66, 30.01], [5.72, 1.98, 30.01], [5.59, 7.55, 28.59], [2.06, 0.09, 28.59], [7.64, 3.82, 49.29], [7.64, 6.1, 49.38], [3.82, 5.37, 49.38], [1.91, 5.73, 47.84], [5.73, 5.73, 47.84], [5.75, 3.82, 46.33], [5.72, 7.64, 46.33], [0.0, 3.82, 44.86], [0.0, 7.64, 44.86], [0.0, 5.73, 43.38], [3.82, 5.73, 43.38], [5.73, 1.91, 41.9], [5.73, 5.73, 41.9], [5.73, 3.82, 40.42], [5.73, 7.64, 40.42], [0.0, 3.82, 38.94], [0.0, 7.64, 38.94], [0.0, 5.73, 37.46], [3.82, 5.73, 37.46], [5.73, 1.91, 35.99], [5.73, 5.73, 35.97], [5.74, 3.8, 34.5], [5.74, 0.01, 34.5], [3.82, 7.64, 33.02], [3.82, 3.82, 33.02], [7.53, 5.74, 31.55], [3.96, 5.73, 31.56], [5.75, 5.71, 29.93], [3.82, 7.64, 49.29], [3.82, 2.28, 49.38], [0.0, 1.54, 49.38], [5.73, 1.91, 47.84], [1.91, 1.91, 47.84], [1.93, 7.64, 46.33], [1.9, 3.82, 46.33], [3.82, 7.64, 44.86], [3.82, 3.82, 44.86], [3.82, 1.91, 43.38], [0.0, 1.91, 43.38], [1.91, 5.73, 41.9], [1.91, 1.91, 41.9], [1.91, 7.64, 40.42], [1.91, 3.82, 40.42], [3.82, 7.64, 38.94], [3.82, 3.82, 38.94], [3.82, 1.91, 37.46], [0.0, 1.91, 37.46], [1.91, 5.73, 35.99], [1.91, 1.91, 35.97], [1.91, 7.63, 34.5], [1.91, 3.84, 34.5], [0.0, 3.82, 33.02], [0.0, 7.64, 33.02], [3.69, 1.91, 31.56], [0.12, 1.91, 31.55], [1.9, 1.93, 29.93]], "largest_force_eV_per_A": 0.01}, "notes_on_the_results": {"warnings": ["AlAs's bare levels, and so the dipole, are those of its partly filled plane, and may be far from a real surface's. So may the line-up, where the crystals hardly bond.", "The joined cell has rearranged, moving an atom of In in In₂S₃ by 2.4 Å, and another search could end elsewhere.", "The crystals have begun to react or mix, and the values include that. These atoms have lost at least half of their shortest bonds to their own crystal, and are bonded to the other: 2 In of In₂S₃ (from S to As).", "Alone, the slab of AlAs has rearranged, moving an atom of Al by 1.3 Å. Its bare levels are that slab's, and the work is measured against it."]}, "run_times": ["structure search with the learned potential PET-MAD and D3 (116 atoms): 267 s on 16 vCPUs (AMD EPYC).", "r²SCAN+rVV10 potentials and edges of a bulk crystal in our DFT code, 2 runs (2 to 40 atoms): 4 to 16 s each on 16 vCPUs (AMD EPYC).", "HSE06 band edges of a bulk crystal in our DFT code (40 atoms): 16 s on 60 vCPUs (AMD EPYC).", "HSE06 band edges of a bulk crystal in our DFT code (2 atoms): 6 s on 16 vCPUs (AMD EPYC).", "r²SCAN+rVV10 relaxation of a slab in our DFT code, 3 runs (56 to 116 atoms): 29 to 280 s each on 16 vCPUs (Intel Xeon).", "r²SCAN+rVV10 single point of a slab in our DFT code, 3 runs (56 to 116 atoms): 29 to 131 s each on 16 vCPUs (AMD EPYC)."]}